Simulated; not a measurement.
{"material": "P4₂/nmc ZrO₂(001) on I4₁/amd BaCu₂O₂(001)", "family": "junctions of semiconductors and insulators", "design": {"substrate": "BaCu2O2", "film": "ZrO2 P4_2/nmc", "fit": 1}, "method": "One abrupt interface between two stoichiometric slabs in vacuum, at 0 K, with the film strained to the substrate. Indices are on the axes of each space group's standard setting. Each crystal was relaxed beforehand in r²SCAN+rVV10 in VASP. The learned potential PET-MAD ranked its faces and endings, and with D3 chose the arrangement, and but for magnetic metals and some other magnets set the film's thinning and inner displacements and each slab's far face, which DFT holds as they are. r²SCAN+rVV10 in our DFT code (PAW, 480 eV, dipole correction) relaxed up to 6 Å on each side of the interface, and the same atoms of each slab alone, for up to three pairs of endings. The values are those of the pair with the highest work of separation less the cost of its two cuts, which is the potential's less what the bare slabs gain in DFT. Band edges are those of the unstrained bulk crystals in HSE06, plus any spin–orbit shift from r²SCAN in VASP, lined up by the atoms' potentials in each slab's middle, and followed to the interface along any field there.", "check_against_measurements": {"summary": "The valence offsets were compared with published measurements on 103 pairs, whatever face was measured, and the conduction offsets on 40, many of them derived from measured gaps. They were 0.91 and 0.93 eV off (root mean square). Half of the valence offsets were within 0.38 eV, but 19 missed by over 1 eV, and the worst by 3.9 eV. Sorted afterwards, those with a face that is said to be made neutral by a partly filled plane, or with a warning of a field, did no better than predicting no change, and those with a gap of over 6 eV were about 1.2 eV off. The work and the dipole are unchecked. About a fifth of the library was added after this comparison: most of its magnets, ordered alloys and semimetals, every crystal of over 24 atoms, and those with Pr, Nd or a noble gas.", "properties": {"valence offset": {"bar": "missed, with a mean error in a change of 0.92 eV, against a bar of 0.35 and 1.76 for predicting no change", "least_change_taken_as_resolved": "0.95 eV"}, "conduction offset": {"bar": "missed, with a mean error in a change of 0.70 eV, against a bar of 0.35 and 1.42 for predicting no change", "least_change_taken_as_resolved": "0.95 eV"}}}, "known_limit": "Our DFT code often warns that a k-mesh, which is shifted off Γ, lacks the crystal's symmetry. For 107 bulk crystals with that warning, the HSE06 gaps were within 0.1 eV of VASP's. Its effect on the slabs is untested.", "warnings": ["Nothing tests how far the two crystals would react in time, or whether this interface could be grown. Other faces, endings or oxygen contents can give very different values."], "caution": "Some of these results are doubtful; see the notes after them.", "substrate": {"formula": "BaCu2O2", "space_group": "I4_1/amd", "lattice_lengths_A": [5.693, 5.693, 10.027], "face": "(001)", "cells_in_the_ending": 1, "outer_planes_before_relaxing": "Cu, BaO₂ at 1.3 Å, Cu₂ at 2.5 Å (the cut goes through a plane of Cu₂, and leaves it partly filled, with Cu)", "on_the_relaxed_bare_face": "each element's outermost atom lies at a depth of 0.0 Å for Ba, 0.0 Å for O and 0.0 Å for Cu", "hse06_gap_eV": 2.58, "r2scan_rvv10_gap_without_spin_orbit_coupling_eV": 1.58, "spin_orbit_coupling_included": true, "bare_ionisation_energy_eV": 4.2, "bare_electron_affinity_eV": 1.62}, "film": {"formula": "ZrO2", "space_group": "P4_2/nmc", "lattice_lengths_A": [3.596, 3.596, 5.201], "face": "(001)", "cells_in_the_ending": 1, "outer_planes_before_relaxing": "O, Zr at 1.0 Å, O at 2.1 Å, O at 2.6 Å", "on_the_relaxed_bare_face": "each element's outermost atom lies at a depth of 0.0 Å for O and 0.9 Å for Zr", "note": "The lattice lengths are the unstrained crystal's, and the bare levels the strained film's.", "hse06_gap_eV": 5.69, "r2scan_rvv10_gap_without_spin_orbit_coupling_eV": 4.58, "spin_orbit_coupling_included": true, "bare_ionisation_energy_eV": 8.88, "bare_electron_affinity_eV": 3.19}, "fit": "5 cells of ZrO₂(001) on 2 of BaCu₂O₂(001), with [2-10] along [110], in 64.8 Å² and 185 atoms; the film is strained by +0.1% and +0.1% in the plane and +0.1% along its normal", "values": {"valence_offset_eV": -4.52, "conduction_offset_eV": -1.41, "work_of_separation_J_per_m2": 0.72, "shortest_distance_across_A": 1.82, "interface_dipole_eV": 0.16, "alignment": "staggered (type II), with the lower conduction edge in ZrO₂ and the higher valence edge in BaCu₂O₂"}, "standard_errors": {}, "definitions": {"valence_offset_eV": "The film's valence edge less the substrate's.", "conduction_offset_eV": "The film's conduction edge less the substrate's.", "work_of_separation_J_per_m2": "The energy to part the interface into two relaxed slabs, with the film still strained.", "shortest_distance_across_A": "The shortest distance between an atom of the substrate and one of the film.", "interface_dipole_eV": "How far joining raises the film's levels against the substrate's, from where a common vacuum level puts them."}, "search": ["the learned potential PET-MAD, with D3's dispersion, relaxed 32 placings, and has a work of separation of 1.12 J/m² for this one", "BaCu₂O₂ ends, before relaxing and in one cell of its face, in Cu, BaO₂ at 1.3 Å, Cu₂ at 2.5 Å (the cut goes through a plane of Cu₂, and leaves it partly filled, with Cu)", "ZrO₂ ends, before relaxing and in one cell of its face, in O, Zr at 1.0 Å, O at 2.1 Å, O at 2.6 Å"], "other_endings": [], "bonding": "shortest distance across 1.82 Å (O–Cu, the film's atom first); contacts within 1.17 times their covalent radii and 0.7 Å of both atoms' shortest: O–Cu 3.1 per nm² at 1.82–1.89 Å, O–Ba 3.1 per nm² at 2.89–2.91 Å", "structure": {"cell_A": [[5.693, 5.693, 0.0], [-5.693, 5.693, 0.0], [0.0, 0.0, 51.2]], "symbols": "Cu O Ba O Cu Cu O Ba O Cu Cu O Ba O Cu Cu O Ba O Cu Cu O Ba O Cu Cu O Ba O Cu Cu O Ba O Cu Cu O Ba O Cu Cu O Ba O Cu Cu O Ba O Cu Cu O Ba O Cu Cu O Ba O Cu Cu O Ba O Cu Cu O Ba O Cu Cu O Ba O Cu Cu O Ba O Cu O Zr O O Zr O O Zr O O Zr O O Zr O O Zr O O Zr O O Zr O O Zr O O Zr O O Zr O O Zr O O Zr O O Zr O O Zr O O Zr O O Zr O O Zr O O Zr O O Zr O O Zr O O Zr O O Zr O O Zr O O Zr O O Zr O O Zr O O Zr O O Zr O O Zr O O Zr O O Zr O O Zr O O Zr O O Zr O", "substrate_atoms": 80, "positions_from_the_learned_potential_A": [[-0.01, 1.82, 6.63], [5.66, 5.71, 6.6], [-2.85, 5.62, 6.56], [2.84, 2.89, 6.98], [-1.5, 8.59, 8.18], [1.48, 2.89, 8.17], [-0.01, 2.95, 9.24], [-0.01, 0.01, 9.2], [2.84, 5.7, 9.28], [2.84, 4.25, 10.43], [-2.85, 7.14, 10.44], [2.85, 2.85, 11.64], [0.0, 2.85, 11.74], [5.69, 5.69, 11.85], [-4.27, 5.69, 13.0], [-1.42, 5.69, 13.0], [-2.85, 5.69, 14.15], [2.85, 2.85, 14.25], [-0.0, 8.54, 14.35], [0.0, 1.42, 15.5], [-0.0, 4.27, 15.5], [0.0, 0.0, 16.65], [-2.85, 5.69, 16.76], [2.85, 2.85, 16.86], [-1.42, 8.54, 18.01], [1.42, 2.85, 18.01], [0.0, 2.85, 19.16], [0.0, 0.0, 19.26], [2.85, 5.69, 19.37], [2.86, 4.29, 20.55], [-2.83, 7.11, 20.55], [-2.79, 8.54, 21.68], [0.02, 2.82, 21.88], [0.0, 0.0, 21.79], [-4.24, 5.75, 22.9], [-1.51, 5.71, 22.84], [-2.85, 5.91, 24.02], [-2.48, 8.52, 24.47], [0.02, 9.18, 24.23], [0.25, 3.29, 25.64], [-0.01, 7.51, 6.63], [-0.04, 5.71, 6.6], [2.85, 5.62, 6.56], [-2.85, 2.89, 6.98], [-1.5, 2.9, 8.18], [1.48, 8.59, 8.17], [-0.01, 8.65, 9.24], [-0.01, 5.7, 9.2], [-2.85, 5.7, 9.28], [-2.85, 4.25, 10.43], [2.85, 7.14, 10.44], [-2.85, 2.85, 11.64], [0.0, 8.54, 11.74], [-0.0, 5.69, 11.85], [1.42, 5.69, 13.0], [4.27, 5.69, 13.0], [2.85, 5.69, 14.15], [2.85, 8.54, 14.25], [-0.0, 2.85, 14.35], [0.0, 7.12, 15.5], [-0.0, 9.96, 15.5], [0.0, 5.69, 16.65], [2.85, 5.69, 16.76], [2.85, 8.54, 16.86], [-1.42, 2.85, 18.01], [1.42, 8.54, 18.01], [0.0, 8.54, 19.16], [0.0, 5.69, 19.26], [-2.85, 5.69, 19.37], [-2.84, 4.28, 20.54], [2.85, 7.1, 20.54], [2.82, 8.53, 21.67], [0.02, 8.54, 21.79], [-0.02, 5.68, 21.79], [1.47, 5.6, 22.82], [4.22, 5.65, 22.87], [2.82, 5.55, 24.0], [2.64, 8.35, 24.39], [-0.61, 2.81, 24.23], [0.11, 10.51, 25.41], [0.01, 5.63, 44.64], [1.72, 5.06, 43.69], [2.29, 6.77, 42.76], [0.01, 5.64, 42.02], [0.56, 7.35, 41.05], [2.27, 6.79, 40.05], [-0.0, 5.66, 39.44], [1.7, 5.08, 38.43], [2.27, 6.79, 37.4], [-0.01, 5.65, 36.87], [0.56, 7.36, 35.83], [2.27, 6.79, 34.79], [-0.0, 5.65, 34.27], [1.7, 5.08, 33.23], [2.26, 6.79, 32.17], [-0.02, 5.67, 31.58], [0.54, 7.37, 30.64], [2.32, 6.94, 29.6], [0.06, 5.87, 28.84], [1.81, 5.4, 27.98], [2.31, 7.09, 26.97], [3.43, 4.49, 44.64], [-0.56, 9.62, 43.69], [0.01, 11.33, 42.76], [3.42, 4.5, 42.02], [3.97, 6.21, 41.05], [-0.01, 11.35, 40.05], [3.41, 4.52, 39.44], [-0.57, 9.63, 38.43], [-0.01, 11.34, 37.4], [3.41, 4.51, 36.87], [3.98, 6.22, 35.83], [-0.0, 11.34, 34.79], [3.41, 4.51, 34.27], [-0.57, 9.63, 33.23], [-0.02, 11.34, 32.17], [3.4, 4.52, 31.58], [4.0, 6.22, 30.63], [0.08, 0.22, 29.62], [3.52, 4.77, 28.81], [-0.57, 9.63, 27.94], [-5.6, 5.77, 27.01], [-1.13, 2.22, 44.64], [0.58, 1.65, 43.69], [1.15, 3.36, 42.76], [-1.13, 2.22, 42.02], [-0.58, 3.93, 41.05], [1.13, 3.38, 40.05], [-1.14, 2.24, 39.44], [0.56, 1.66, 38.43], [1.13, 3.37, 37.4], [-1.14, 2.23, 36.87], [-0.58, 3.94, 35.83], [1.13, 3.37, 34.79], [-1.14, 2.24, 34.27], [0.56, 1.66, 33.23], [1.11, 3.38, 32.18], [-1.15, 2.25, 31.61], [-0.55, 3.93, 30.65], [1.2, 3.54, 29.61], [-1.06, 2.45, 28.93], [0.6, 1.79, 28.02], [1.35, 3.61, 27.04], [-3.41, 6.77, 44.64], [-1.7, 6.2, 43.69], [-1.13, 7.91, 42.76], [-3.41, 6.77, 42.02], [-2.86, 8.49, 41.05], [-1.14, 7.93, 40.05], [-3.42, 6.79, 39.44], [-1.71, 6.22, 38.43], [-1.15, 7.93, 37.4], [-3.42, 6.79, 36.87], [-2.85, 8.49, 35.83], [-1.14, 7.93, 34.79], [-3.42, 6.79, 34.27], [-1.71, 6.22, 33.23], [-1.15, 7.93, 32.17], [-3.43, 6.81, 31.61], [-2.86, 8.49, 30.62], [-1.09, 8.14, 29.59], [-3.35, 6.98, 28.88], [-1.71, 6.25, 27.98], [-1.28, 7.97, 26.98], [1.15, 9.05, 44.64], [2.86, 8.48, 43.69], [-2.27, 4.5, 42.76], [1.15, 9.05, 42.02], [-4.0, 5.07, 41.05], [-2.28, 4.51, 40.05], [1.14, 9.07, 39.44], [2.84, 8.5, 38.43], [-2.28, 4.51, 37.4], [1.13, 9.07, 36.87], [-3.99, 5.08, 35.83], [-2.28, 4.51, 34.79], [1.13, 9.07, 34.27], [2.84, 8.5, 33.23], [-2.29, 4.52, 32.18], [1.13, 9.08, 31.6], [-4.01, 5.09, 30.64], [-2.23, 4.68, 29.61], [1.16, 9.27, 28.91], [-2.8, 3.0, 28.08], [-2.28, 4.59, 26.97]], "relaxed_positions_A": [[-0.01, 1.82, 6.63], [5.66, 5.71, 6.6], [-2.85, 5.62, 6.56], [2.84, 2.89, 6.98], [-1.5, 8.59, 8.18], [1.48, 2.89, 8.17], [-0.01, 2.95, 9.24], [-0.01, 0.01, 9.2], [2.84, 5.7, 9.28], [2.84, 4.25, 10.43], [-2.85, 7.14, 10.44], [2.85, 2.85, 11.64], [0.0, 2.85, 11.74], [5.69, 5.69, 11.85], [-4.27, 5.69, 13.0], [-1.42, 5.69, 13.0], [-2.85, 5.69, 14.15], [2.85, 2.85, 14.25], [0.0, 8.54, 14.35], [0.0, 1.42, 15.5], [0.0, 4.27, 15.5], [0.0, 0.0, 16.65], [-2.85, 5.69, 16.76], [2.85, 2.85, 16.86], [-1.42, 8.54, 18.01], [1.42, 2.85, 18.01], [0.0, 2.85, 19.16], [0.0, 0.0, 19.26], [2.85, 5.69, 19.37], [2.85, 4.29, 20.55], [-2.84, 7.11, 20.54], [-2.83, 8.54, 21.69], [-0.0, 2.82, 21.8], [-0.05, 0.01, 21.85], [-4.32, 5.74, 23.01], [-1.54, 5.7, 22.93], [-2.91, 5.85, 24.12], [-2.53, 8.49, 24.36], [0.02, 9.05, 24.28], [0.25, 3.27, 25.61], [-0.01, 7.51, 6.63], [-0.04, 5.71, 6.6], [2.85, 5.62, 6.56], [-2.85, 2.89, 6.98], [-1.5, 2.9, 8.18], [1.48, 8.59, 8.17], [-0.01, 8.65, 9.24], [-0.01, 5.7, 9.2], [-2.85, 5.7, 9.28], [-2.85, 4.25, 10.43], [2.85, 7.14, 10.44], [-2.85, 2.85, 11.64], [0.0, 8.54, 11.74], [0.0, 5.69, 11.85], [1.42, 5.69, 13.0], [4.27, 5.69, 13.0], [2.85, 5.69, 14.15], [2.85, 8.54, 14.25], [0.0, 2.85, 14.35], [0.0, 7.12, 15.5], [0.0, 9.96, 15.5], [0.0, 5.69, 16.65], [2.85, 5.69, 16.76], [2.85, 8.54, 16.86], [-1.42, 2.85, 18.01], [1.42, 8.54, 18.01], [0.0, 8.54, 19.16], [0.0, 5.69, 19.26], [-2.85, 5.69, 19.37], [-2.86, 4.28, 20.53], [2.84, 7.11, 20.53], [2.8, 8.53, 21.67], [-0.0, 8.54, 21.73], [-0.06, 5.67, 21.86], [1.39, 5.57, 22.96], [4.18, 5.63, 22.95], [2.78, 5.51, 24.12], [2.62, 8.32, 24.28], [-0.59, 2.73, 24.24], [0.11, 10.49, 25.31], [0.05, 5.72, 44.54], [1.76, 5.15, 43.59], [2.33, 6.86, 42.66], [0.05, 5.72, 41.92], [0.6, 7.43, 40.96], [2.31, 6.88, 39.95], [0.04, 5.74, 39.34], [1.74, 5.17, 38.34], [2.31, 6.87, 37.3], [0.03, 5.74, 36.77], [0.6, 7.44, 35.73], [2.31, 6.88, 34.7], [0.04, 5.74, 34.17], [1.74, 5.17, 33.13], [2.31, 6.87, 32.11], [0.04, 5.74, 31.51], [0.59, 7.46, 30.52], [2.32, 6.92, 29.53], [0.07, 5.8, 28.78], [1.84, 5.42, 27.85], [2.31, 7.11, 26.9], [3.47, 4.58, 44.54], [-0.52, 9.7, 43.59], [0.05, 11.41, 42.66], [3.46, 4.58, 41.92], [4.01, 6.29, 40.96], [0.04, 11.43, 39.95], [3.45, 4.6, 39.34], [-0.53, 9.72, 38.34], [0.03, 11.43, 37.3], [3.45, 4.6, 36.77], [4.02, 6.3, 35.73], [0.04, 11.43, 34.7], [3.45, 4.6, 34.17], [-0.53, 9.72, 33.13], [0.03, 11.42, 32.11], [3.45, 4.59, 31.5], [4.04, 6.3, 30.51], [0.07, 0.15, 29.53], [3.51, 4.72, 28.76], [-0.54, 9.67, 27.82], [-5.6, 5.8, 26.91], [-1.09, 2.3, 44.54], [0.62, 1.73, 43.59], [1.19, 3.44, 42.66], [-1.09, 2.31, 41.92], [-0.54, 4.02, 40.96], [1.17, 3.46, 39.95], [-1.1, 2.33, 39.34], [0.6, 1.75, 38.34], [1.17, 3.46, 37.3], [-1.1, 2.32, 36.77], [-0.53, 4.03, 35.73], [1.18, 3.46, 34.7], [-1.1, 2.32, 34.17], [0.6, 1.75, 33.13], [1.16, 3.46, 32.12], [-1.1, 2.32, 31.54], [-0.51, 4.01, 30.53], [1.2, 3.47, 29.56], [-1.07, 2.39, 28.87], [0.62, 1.81, 27.91], [1.38, 3.59, 26.99], [-3.36, 6.86, 44.54], [-1.66, 6.29, 43.59], [-1.09, 8.0, 42.66], [-3.37, 6.86, 41.92], [-2.82, 8.57, 40.96], [-1.1, 8.01, 39.95], [-3.38, 6.88, 39.34], [-1.67, 6.3, 38.34], [-1.11, 8.01, 37.3], [-3.38, 6.87, 36.77], [-2.81, 8.58, 35.73], [-1.1, 8.01, 34.7], [-3.38, 6.88, 34.17], [-1.67, 6.3, 33.13], [-1.09, 8.01, 32.11], [-3.38, 6.88, 31.54], [-2.81, 8.57, 30.51], [-1.09, 8.08, 29.52], [-3.36, 6.9, 28.84], [-1.69, 6.29, 27.88], [-1.28, 7.98, 26.92], [1.19, 9.13, 44.54], [2.9, 8.56, 43.59], [-2.22, 4.58, 42.66], [1.19, 9.14, 41.92], [-3.96, 5.16, 40.96], [-2.24, 4.6, 39.95], [1.18, 9.16, 39.34], [2.88, 8.58, 38.34], [-2.24, 4.6, 37.3], [1.17, 9.15, 36.77], [-3.95, 5.16, 35.73], [-2.24, 4.6, 34.7], [1.17, 9.15, 34.17], [2.88, 8.58, 33.13], [-2.24, 4.6, 32.12], [1.18, 9.16, 31.52], [-3.96, 5.18, 30.51], [-2.22, 4.63, 29.55], [1.16, 9.23, 28.84], [-2.77, 3.02, 27.97], [-2.25, 4.61, 26.91]], "largest_force_eV_per_A": 0.029}, "notes_on_the_results": {"warnings": ["BaCu₂O₂'s bare levels, and so the dipole, are those of its partly filled plane, and may be far from a real surface's. So may the line-up, where the crystals hardly bond.", "Alone, the slab of BaCu₂O₂ has rearranged, moving an atom of Cu by 1.2 Å. Its bare levels are that slab's, and the work is measured against it."]}, "run_times": ["structure search with the learned potential PET-MAD and D3 (185 atoms): 370 s on 16 vCPUs (Intel Xeon).", "r²SCAN+rVV10 potentials and edges of a bulk crystal in our DFT code, 2 runs (6 to 10 atoms): 4 to 6 s each on 16 vCPUs (AMD EPYC).", "HSE06 band edges of a bulk crystal in our DFT code, 2 runs (6 to 10 atoms): 6 to 7 s each on 16 vCPUs (AMD EPYC).", "r²SCAN+rVV10 relaxation of a slab in our DFT code, 3 runs (80 to 185 atoms): 76 to 1,033 s each on 16 vCPUs (Intel Xeon).", "r²SCAN+rVV10 single point of a slab in our DFT code, 3 runs (80 to 185 atoms): 148 to 831 s each on 16 vCPUs (Intel Xeon)."]}